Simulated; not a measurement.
{"material": "amorphous Si₉₁La₉ oxynitride with 6% N", "family": "silicate, aluminate and oxynitride glasses", "design": {"Al": 0, "Mg": 0, "Sr": 0, "La": 9, "Y": 0, "Sc": 0, "Ta": 0, "Ti": 0, "nitrogen": 6}, "nominal_atomic_percent": {"Si": 31.4, "La": 3.11, "O": 61.56, "N": 3.93}, "method": "One small cell of this glass, which a learned potential quenched from the melt. r²SCAN in the DFT code relaxed the atoms without spin, in a cell whose volume the potential had set, and HSE06 was run on the result. A gap lies between a cell's highest filled and lowest empty levels at Γ, so tail and defect states count. The formation energy is from the elements' crystals and O₂ and N₂ molecules, with no correction. The quench is many orders of magnitude faster than any real melt's, and the glass has no hydrogen or pores, so a deposited film may be denser or lighter. This composition may crystallise, unmix or lose nitrogen when it is really melted.", "check_against_measurements": "None of these values has been checked against measurements.", "atoms_in_the_cell": {"La": 3, "N": 3, "O": 50, "Si": 25}, "shows_crystalline_order": false, "formation_energy_ev_per_atom": -2.849, "r2scan_gap_ev": 4.225, "hse06_gap_ev": 5.134, "relaxation": {"converged": true, "steps": 12, "energy_change_ev": -0.137, "largest_force_left_ev_per_angstrom": 0.04}, "structure_from_the_learned_potential": {"cubic_cell_side_angstrom": 10.664, "positions_angstrom": {"La": [[9.249, 6.316, 3.02], [4.875, 4.119, 6.939], [6.897, 7.515, 6.028]], "N": [[5.417, 6.845, 4.194], [1.217, 7.614, 5.282], [8.844, 4.791, 7.8]], "O": [[8.501, 0.886, 6.372], [1.767, 0.618, 3.003], [2.426, 10.398, 0.618], [7.882, 3.983, 10.349], [4.51, 9.919, 6.44], [4.453, 7.286, 1.565], [3.951, 0.3, 8.979], [1.363, 7.774, 10.31], [7.648, 5.256, 1.963], [1.308, 8.712, 2.642], [8.168, 9.514, 7.903], [3.586, 8.738, 3.693], [8.114, 10.288, 2.259], [1.722, 1.618, 9.561], [10.073, 2.922, 9.311], [8.34, 5.641, 5.169], [10.267, 0.546, 8.378], [3.82, 6.802, 9.779], [0.267, 5.99, 1.483], [8.166, 9.654, 10.349], [1.406, 4.883, 6.078], [9.146, 8.096, 4.664], [7.411, 3.307, 5.953], [1.645, 2.67, 4.605], [5.856, 9.128, 8.35], [10.363, 9.672, 6.361], [9.888, 7.158, 7.044], [3.513, 6.353, 6.093], [7.584, 2.408, 8.339], [5.797, 1.492, 6.555], [6.252, 0.074, 4.427], [3.739, 1.122, 4.872], [5.763, 5.472, 0.046], [1.769, 6.604, 7.981], [3.663, 2.455, 2.705], [6.241, 8.048, 10.449], [9.974, 6.38, 9.676], [9.588, 8.069, 1.071], [1.047, 2.496, 7.195], [5.916, 3.296, 1.409], [6.051, 8.927, 2.646], [10.505, 10.412, 1.246], [2.761, 6.344, 3.62], [3.991, 1.89, 0.247], [9.936, 3.552, 5.515], [3.073, 8.748, 8.321], [7.795, 7.264, 8.617], [4.338, 4.331, 4.804], [6.094, 5.742, 6.975], [5.692, 0.818, 1.994]], "Si": [[7.251, 8.739, 9.252], [8.65, 4.396, 6.107], [6.571, 10.422, 2.815], [0.855, 3.38, 5.831], [9.148, 6.415, 8.308], [2.996, 0.84, 10.196], [9.31, 10.459, 7.312], [0.041, 7.035, 0.305], [4.366, 9.687, 8.065], [2.172, 7.892, 3.796], [8.603, 3.549, 8.995], [4.872, 7.904, 3.017], [7.365, 1.923, 6.802], [6.823, 4.513, 0.818], [9.051, 9.652, 1.05], [2.687, 1.727, 3.775], [4.826, 2.147, 1.607], [5.117, 6.952, 0.12], [4.083, 5.89, 4.565], [1.351, 10.192, 1.861], [0.458, 1.901, 8.605], [1.908, 6.407, 6.371], [5.055, 0.45, 5.487], [2.492, 7.481, 9.151], [10.303, 8.159, 5.786]]}}, "structure_relaxed_by_dft": {"cubic_cell_side_angstrom": 10.664, "positions_angstrom": {"La": [[9.26, 6.24, 2.97], [4.851, 4.168, 7.014], [6.9, 7.454, 5.871]], "N": [[5.392, 6.75, 4.111], [1.216, 7.628, 5.259], [8.809, 4.812, 7.795]], "O": [[8.52, 0.896, 6.381], [1.769, 0.633, 3.035], [2.405, 10.431, 0.639], [7.865, 3.969, 10.355], [4.544, 9.916, 6.496], [4.447, 7.236, 1.51], [3.881, 0.386, 8.966], [1.395, 7.771, 10.306], [7.575, 5.312, 1.917], [1.301, 8.723, 2.644], [8.19, 9.542, 7.944], [3.601, 8.703, 3.631], [8.115, 10.258, 2.3], [1.693, 1.685, 9.621], [10.044, 2.938, 9.295], [8.361, 5.628, 5.149], [10.31, 0.56, 8.349], [3.842, 6.772, 9.71], [0.283, 5.975, 1.434], [8.158, 9.661, 10.393], [1.439, 4.908, 6.09], [9.148, 8.069, 4.607], [7.441, 3.312, 5.933], [1.687, 2.681, 4.654], [5.85, 9.28, 8.514], [10.338, 9.666, 6.334], [9.875, 7.165, 7.003], [3.525, 6.419, 6.067], [7.569, 2.426, 8.322], [5.819, 1.498, 6.531], [6.243, 10.638, 4.453], [3.748, 1.065, 4.877], [5.698, 5.377, 10.653], [1.79, 6.634, 7.964], [3.677, 2.462, 2.747], [6.294, 7.952, 10.456], [9.985, 6.426, 9.64], [9.614, 8.07, 1.082], [1.073, 2.554, 7.238], [5.936, 3.264, 1.443], [6.076, 8.86, 2.632], [10.493, 10.44, 1.271], [2.726, 6.321, 3.605], [3.989, 1.897, 0.287], [9.975, 3.58, 5.532], [3.092, 8.788, 8.369], [7.778, 7.28, 8.588], [4.26, 4.3, 4.883], [6.087, 5.76, 6.964], [5.666, 0.779, 2.047]], "Si": [[7.261, 8.748, 9.272], [8.664, 4.405, 6.102], [6.564, 10.36, 2.831], [0.885, 3.407, 5.863], [9.136, 6.447, 8.279], [2.963, 0.881, 10.228], [9.324, 10.461, 7.313], [0.06, 7.039, 0.287], [4.37, 9.747, 8.129], [2.176, 7.881, 3.772], [8.577, 3.564, 8.987], [4.871, 7.84, 2.956], [7.38, 1.938, 6.782], [6.79, 4.499, 0.806], [9.057, 9.64, 1.077], [2.704, 1.728, 3.811], [4.831, 2.126, 1.651], [5.124, 6.892, 0.074], [4.044, 5.85, 4.549], [1.337, 10.212, 1.888], [0.452, 1.931, 8.622], [1.925, 6.438, 6.356], [5.072, 0.423, 5.509], [2.513, 7.493, 9.144], [10.284, 8.162, 5.739]]}}, "run_times": ["a learned potential's quench at 7 K/ps in LAMMPS, 4 melts to a run, 4 runs (400 atoms): 4,103 to 4,232 s each on 4 vCPUs (AMD EPYC).", "a learned potential's quench of 6 small cells in LAMMPS (81 atoms): 231 s on 4 vCPUs (AMD EPYC).", "r²SCAN relaxation, 6 runs (79 to 81 atoms): 38 to 100 s each on 16 vCPUs (Intel Xeon).", "r²SCAN single point, 6 runs (79 to 81 atoms): 9 to 22 s each on 16 vCPUs (AMD EPYC, Intel Xeon).", "HSE06 single point, 6 runs (79 to 81 atoms): 18 to 40 s each on 16 vCPUs (Intel Xeon)."]}